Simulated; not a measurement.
{"series": "Ordered monolayers: R = phenyl; bare α-Al₂O₃(0001); 3.41 molecules per nm²", "what_changes": "the head", "about": "These values are gathered from the members' own records, and the series may have further members that aren't given here. A pair of members is compared in the methods that have both. The methods disagree on it if two put it in opposite orders, each by more than any stated margin, and it's otherwise too close to tell if one is within that margin. Signs are counted likewise. A percentage is null where the mean size is within the margin. Agreement between methods doesn't show that they're right.", "quantities": [{"quantity": "the energy of the equation, per molecule, in eV", "methods_and_checks": ["Plane-wave PAW DFT in VASP 6.6.1, at 0 K with no vibrations. rev-vdW-DF2 relaxed the structures, and r²SCAN+rVV10, optB88-vdW and BEEF-vdW are single points on those. These calculations missed our marks against measured monolayers, as their changes of work function are off by 69 to 87%, mostly too negative, and their energies are unchecked. A second, harder search of 55 random layers found a packing over 0.1 eV lower for 3 of them, by up to 0.3 eV (16%). It moved their changes of work function, which depend strongly on the packing, by about 0.14 eV (12%) on average, and by up to 1.6 eV."], "members": [{"member": "R–COOH → RCOO* + H*", "rev-vdW-DF2": -2.65, "r²SCAN+rVV10": -2.77, "optB88-vdW": -2.91, "BEEF-vdW": -2.49}, {"member": "R–NH₂ → RNH₂*", "rev-vdW-DF2": -1.83, "r²SCAN+rVV10": -1.98, "optB88-vdW": -2.02, "BEEF-vdW": -1.55}, {"member": "R–OH → RO* + H*", "rev-vdW-DF2": -2.2, "r²SCAN+rVV10": -2.36, "optB88-vdW": -2.4, "BEEF-vdW": -1.85}, {"member": "R–PO(OH)₂ → RPO₃H* + H*", "note": "Protons moved as it relaxed. In each cell the molecules have given 3 to the face, where by the equation they give 2. The values are of the relaxed structure. One of the face's Al has moved by 2.1 Å under the layer, and the values include that change of the face.", "rev-vdW-DF2": -3.95, "r²SCAN+rVV10": -4.15, "optB88-vdW": -4.23, "BEEF-vdW": -3.62}, {"member": "R–SH → RS* + H*", "rev-vdW-DF2": -1.92, "r²SCAN+rVV10": -2.05, "optB88-vdW": -2.12, "BEEF-vdW": -1.56}, {"member": "R–SO₃H → RSO₃* + H*", "rev-vdW-DF2": -3.05, "r²SCAN+rVV10": -3.21, "optB88-vdW": -3.38, "BEEF-vdW": -2.85}], "agreement": {"margin": 0.1, "all methods": {"on_each_member's_sign": {"agree": 6, "disagree": 0}, "on_each_pair's_order": {"agree": 14, "disagree": 0, "too_close_to_tell": 1}}, "r²SCAN+rVV10 against rev-vdW-DF2": {"on_each_member's_sign": {"agree": 6, "disagree": 0}, "on_each_pair's_order": {"agree": 14, "disagree": 0, "too_close_to_tell": 1}, "mean_difference": -0.153, "mean_absolute_difference_as_percent_of_the_mean_size": 5.9, "mean_absolute_difference_in_changes_between_members_as_percent_of_their_mean_size": 3.5}, "optB88-vdW against rev-vdW-DF2": {"on_each_member's_sign": {"agree": 6, "disagree": 0}, "on_each_pair's_order": {"agree": 14, "disagree": 0, "too_close_to_tell": 1}, "mean_difference": -0.243, "mean_absolute_difference_as_percent_of_the_mean_size": 9.4, "mean_absolute_difference_in_changes_between_members_as_percent_of_their_mean_size": 6.9}, "BEEF-vdW against rev-vdW-DF2": {"on_each_member's_sign": {"agree": 6, "disagree": 0}, "on_each_pair's_order": {"agree": 14, "disagree": 0, "too_close_to_tell": 1}, "mean_difference": 0.28, "mean_absolute_difference_as_percent_of_the_mean_size": 10.8, "mean_absolute_difference_in_changes_between_members_as_percent_of_their_mean_size": 10.4}}}, {"quantity": "the change of work function, in eV", "methods_and_checks": ["Plane-wave PAW DFT in VASP 6.6.1, at 0 K with no vibrations. rev-vdW-DF2 relaxed the structures, and r²SCAN+rVV10, optB88-vdW and BEEF-vdW are single points on those. These calculations missed our marks against measured monolayers, as their changes of work function are off by 69 to 87%, mostly too negative, and their energies are unchecked. A second, harder search of 55 random layers found a packing over 0.1 eV lower for 3 of them, by up to 0.3 eV (16%). It moved their changes of work function, which depend strongly on the packing, by about 0.14 eV (12%) on average, and by up to 1.6 eV."], "members": [{"member": "R–COOH → RCOO* + H*", "rev-vdW-DF2": -1.26, "r²SCAN+rVV10": -1.24, "optB88-vdW": -1.27, "BEEF-vdW": -1.2}, {"member": "R–NH₂ → RNH₂*", "rev-vdW-DF2": -1.84, "r²SCAN+rVV10": -1.82, "optB88-vdW": -1.85, "BEEF-vdW": -1.85}, {"member": "R–OH → RO* + H*", "rev-vdW-DF2": 0.09, "r²SCAN+rVV10": 0.17, "optB88-vdW": 0.1, "BEEF-vdW": 0.18}, {"member": "R–PO(OH)₂ → RPO₃H* + H*", "note": "Protons moved as it relaxed. In each cell the molecules have given 3 to the face, where by the equation they give 2. The values are of the relaxed structure. One of the face's Al has moved by 2.1 Å under the layer, and the values include that change of the face.", "rev-vdW-DF2": -0.7, "r²SCAN+rVV10": -0.62, "optB88-vdW": -0.7, "BEEF-vdW": -0.59}, {"member": "R–SH → RS* + H*", "rev-vdW-DF2": -0.01, "r²SCAN+rVV10": 0.06, "optB88-vdW": 0.0, "BEEF-vdW": 0.07}, {"member": "R–SO₃H → RSO₃* + H*", "rev-vdW-DF2": -0.59, "r²SCAN+rVV10": -0.53, "optB88-vdW": -0.59, "BEEF-vdW": -0.52}], "agreement": {"margin": 0.3, "all methods": {"on_each_member's_sign": {"agree": 4, "disagree": 0, "too_close_to_tell": 2}, "on_each_pair's_order": {"agree": 13, "disagree": 0, "too_close_to_tell": 2}}, "r²SCAN+rVV10 against rev-vdW-DF2": {"on_each_member's_sign": {"agree": 4, "disagree": 0, "too_close_to_tell": 2}, "on_each_pair's_order": {"agree": 13, "disagree": 0, "too_close_to_tell": 2}, "mean_difference": 0.055, "mean_absolute_difference_as_percent_of_the_mean_size": 7.3, "mean_absolute_difference_in_changes_between_members_as_percent_of_their_mean_size": 3.6}, "optB88-vdW against rev-vdW-DF2": {"on_each_member's_sign": {"agree": 4, "disagree": 0, "too_close_to_tell": 2}, "on_each_pair's_order": {"agree": 13, "disagree": 0, "too_close_to_tell": 2}, "mean_difference": 0.0, "mean_absolute_difference_as_percent_of_the_mean_size": 0.9, "mean_absolute_difference_in_changes_between_members_as_percent_of_their_mean_size": 1.2}, "BEEF-vdW against rev-vdW-DF2": {"on_each_member's_sign": {"agree": 4, "disagree": 0, "too_close_to_tell": 2}, "on_each_pair's_order": {"agree": 13, "disagree": 0, "too_close_to_tell": 2}, "mean_difference": 0.0667, "mean_absolute_difference_as_percent_of_the_mean_size": 9.4, "mean_absolute_difference_in_changes_between_members_as_percent_of_their_mean_size": 5.2}}}]}